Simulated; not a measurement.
{"material": "amorphous Si₇₆Sc₁₉Ti₅ oxide", "family": "silicate, aluminate and oxynitride glasses", "design": {"Al": 0, "Mg": 0, "Sr": 0, "La": 0, "Y": 0, "Sc": 19, "Ta": 0, "Ti": 5, "nitrogen": 0}, "nominal_atomic_percent": {"Si": 26.16, "Sc": 6.54, "Ti": 1.72, "O": 65.58}, "method": "One small cell of this glass, which a learned potential quenched from the melt. r²SCAN in the DFT code relaxed the atoms without spin, in a cell whose volume the potential had set, and HSE06 was run on the result. A gap lies between a cell's highest filled and lowest empty levels at Γ, so tail and defect states count. The formation energy is from the elements' crystals and O₂ and N₂ molecules, with no correction. The quench is many orders of magnitude faster than any real melt's, and the glass has no hydrogen or pores, so a deposited film may be denser or lighter. This composition may crystallise or unmix when it is really melted.", "check_against_measurements": "None of these values has been checked against measurements.", "atoms_in_the_cell": {"O": 53, "Sc": 6, "Si": 21, "Ti": 1}, "shows_crystalline_order": false, "formation_energy_ev_per_atom": -3.021, "r2scan_gap_ev": 4.131, "hse06_gap_ev": 5.515, "relaxation": {"converged": true, "steps": 5, "energy_change_ev": -0.119, "largest_force_left_ev_per_angstrom": 0.051}, "structure_from_the_learned_potential": {"cubic_cell_side_angstrom": 10.654, "positions_angstrom": {"O": [[0.692, 0.006, 3.353], [3.936, 7.851, 1.569], [6.723, 5.412, 5.92], [7.068, 2.322, 4.924], [9.939, 7.512, 6.021], [8.09, 8.261, 9.67], [9.365, 8.631, 2.47], [2.759, 8.134, 8.941], [9.104, 9.431, 7.608], [6.463, 3.853, 7.923], [3.905, 10.397, 8.128], [4.945, 3.716, 4.712], [2.71, 8.806, 3.654], [3.583, 4.838, 1.331], [9.048, 3.931, 5.568], [4.888, 1.434, 6.202], [3.149, 3.746, 9.735], [5.099, 1.842, 8.804], [9.723, 2.038, 7.468], [5.081, 1.334, 3.528], [9.061, 4.605, 0.637], [9.793, 10.259, 10.07], [4.303, 2.342, 1.164], [4.372, 8.256, 6.827], [0.273, 10.011, 5.937], [3.052, 0.442, 2.229], [4.479, 5.558, 7.15], [5.42, 10.545, 1.24], [2.225, 6.577, 5.506], [9.086, 2.853, 3.284], [6.529, 6.763, 0.427], [1.392, 5.946, 8.158], [1.902, 6.466, 2.537], [5.709, 3.916, 10.41], [1.719, 6.31, 10.637], [7.209, 2.656, 1.607], [6.794, 8.905, 3.039], [0.094, 7.954, 9.237], [7.641, 2.18, 9.559], [6.756, 6.376, 8.387], [0.117, 1.949, 5.106], [7.157, 4.664, 3.58], [8.545, 0.335, 2.516], [0.169, 3.234, 9.685], [5.403, 8.45, 9.327], [2.695, 2.093, 7.613], [4.921, 6.32, 4.299], [0.961, 4.203, 1.408], [1.434, 8.862, 1.394], [2.421, 0.493, 4.907], [8.585, 9.576, 4.899], [0.672, 4.023, 6.62], [9.801, 2.083, 0.974]], "Sc": [[10.456, 9.868, 1.494], [9.467, 1.592, 9.339], [5.691, 8.593, 1.447], [1.765, 3.66, 8.38], [0.561, 6.055, 6.32], [7.206, 4.635, 1.184]], "Si": [[6.694, 7.429, 9.597], [6.261, 2.865, 9.171], [5.863, 5.062, 4.583], [2.493, 7.965, 2.233], [6.064, 5.306, 7.403], [9.456, 8.946, 9.125], [2.052, 5.427, 1.304], [8.08, 3.46, 4.37], [4.579, 1.005, 1.999], [4.11, 8.825, 8.329], [2.375, 10.366, 3.462], [1.517, 7.126, 9.262], [9.597, 9.07, 6.082], [10.185, 2.943, 6.247], [8.536, 1.919, 2.075], [4.126, 3.676, 0.318], [8.259, 9.47, 3.287], [5.434, 2.147, 4.868], [4.08, 1.295, 7.642], [0.775, 0.519, 4.976], [10.356, 3.652, 0.542]], "Ti": [[3.92, 6.795, 5.836]]}}, "structure_relaxed_by_dft": {"cubic_cell_side_angstrom": 10.654, "positions_angstrom": {"O": [[0.715, 0.043, 3.339], [3.907, 7.915, 1.502], [6.748, 5.381, 5.921], [7.066, 2.326, 4.958], [9.971, 7.52, 6.015], [8.096, 8.228, 9.648], [9.388, 8.672, 2.441], [2.78, 8.128, 8.959], [9.082, 9.418, 7.586], [6.425, 3.815, 7.905], [3.921, 10.381, 8.148], [4.947, 3.717, 4.724], [2.66, 8.796, 3.614], [3.598, 4.863, 1.342], [9.061, 3.926, 5.563], [4.877, 1.467, 6.247], [3.123, 3.751, 9.777], [5.064, 1.839, 8.869], [9.706, 2.03, 7.443], [5.109, 1.331, 3.556], [9.07, 4.591, 0.659], [9.756, 10.256, 10.04], [4.291, 2.363, 1.206], [4.451, 8.216, 6.88], [0.229, 10.045, 5.922], [3.1, 0.425, 2.259], [4.468, 5.513, 7.099], [5.467, 10.592, 1.239], [2.248, 6.616, 5.538], [9.08, 2.834, 3.294], [6.557, 6.729, 0.426], [1.399, 5.956, 8.152], [1.901, 6.487, 2.507], [5.703, 3.927, 10.418], [1.73, 6.318, 10.624], [7.204, 2.68, 1.611], [6.79, 8.855, 2.981], [0.102, 7.969, 9.202], [7.636, 2.195, 9.571], [6.732, 6.349, 8.379], [0.167, 1.977, 5.113], [7.15, 4.648, 3.577], [8.495, 0.34, 2.5], [0.145, 3.211, 9.684], [5.418, 8.433, 9.394], [2.671, 2.062, 7.654], [4.928, 6.323, 4.309], [0.974, 4.206, 1.374], [1.403, 8.881, 1.335], [2.422, 0.456, 4.931], [8.564, 9.545, 4.866], [0.666, 4.036, 6.655], [9.796, 2.064, 0.986]], "Sc": [[10.457, 9.924, 1.486], [9.439, 1.585, 9.294], [5.669, 8.631, 1.378], [1.783, 3.666, 8.404], [0.58, 6.071, 6.326], [7.223, 4.644, 1.186]], "Si": [[6.705, 7.387, 9.603], [6.245, 2.86, 9.188], [5.862, 5.061, 4.591], [2.467, 7.993, 2.178], [6.057, 5.279, 7.384], [9.449, 8.938, 9.098], [2.061, 5.438, 1.287], [8.074, 3.448, 4.381], [4.611, 1.014, 2.026], [4.141, 8.804, 8.361], [2.382, 10.37, 3.472], [1.521, 7.142, 9.255], [9.581, 9.069, 6.058], [10.199, 2.954, 6.247], [8.518, 1.913, 2.08], [4.12, 3.686, 0.34], [8.231, 9.449, 3.259], [5.432, 2.155, 4.9], [4.073, 1.285, 7.683], [0.782, 0.532, 4.967], [10.362, 3.626, 0.545]], "Ti": [[3.94, 6.801, 5.851]]}}, "run_times": ["a learned potential's quench at 7 K/ps in LAMMPS, 4 melts to a run, 4 runs (398 to 401 atoms): 3,790 to 4,276 s each on 4 vCPUs (AMD EPYC).", "a learned potential's quench of 6 small cells in LAMMPS (81 atoms): 257 s on 4 vCPUs (AMD EPYC).", "r²SCAN relaxation, 6 runs (79 to 81 atoms): 36 to 146 s each on 16 vCPUs (AMD EPYC, Intel Xeon).", "r²SCAN single point, 6 runs (79 to 81 atoms): 6 to 16 s each on 16 vCPUs (AMD EPYC, Intel Xeon).", "HSE06 single point, 6 runs (79 to 81 atoms): 17 to 35 s each on 16 vCPUs (AMD EPYC, Intel Xeon)."]}